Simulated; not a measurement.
{"material": "Fddd Sc₂S₃(001) on P-4m2 InGaSb₂(100) [zincblende (110)]", "family": "junctions of semiconductors and insulators", "design": {"substrate": "InGaSb2", "film": "Sc2S3", "fit": 1}, "method": "One abrupt interface between two stoichiometric slabs in vacuum, at 0 K, with the film strained to the substrate. Indices are on the axes of each space group's standard setting. Each crystal was relaxed beforehand in r²SCAN+rVV10 in VASP. The learned potential PET-MAD ranked its faces and endings, and with D3 chose the arrangement, and but for magnetic metals and some other magnets set the film's thinning and inner displacements and each slab's far face, which DFT holds as they are. r²SCAN+rVV10 in our DFT code (PAW, 480 eV, dipole correction) relaxed up to 6 Å on each side of the interface, and the same atoms of each slab alone, for up to three pairs of endings. The values are those of the pair with the highest work of separation less the cost of its two cuts, which is the potential's less what the bare slabs gain in DFT. Band edges are those of the unstrained bulk crystals in HSE06, plus any spin–orbit shift from r²SCAN in VASP, lined up by the atoms' potentials in each slab's middle, and followed to the interface along any field there.", "check_against_measurements": {"summary": "The valence offsets were compared with published measurements on 103 pairs, whatever face was measured, and the conduction offsets on 40, many of them derived from measured gaps. They were 0.91 and 0.93 eV off (root mean square). Half of the valence offsets were within 0.38 eV, but 19 missed by over 1 eV, and the worst by 3.9 eV. Sorted afterwards, those with a face that is said to be made neutral by a partly filled plane, or with a warning of a field, did no better than predicting no change, and those with a gap of over 6 eV were about 1.2 eV off. The work and the dipole are unchecked. About a fifth of the library was added after this comparison: most of its magnets, ordered alloys and semimetals, every crystal of over 24 atoms, and those with Pr, Nd or a noble gas.", "properties": {"valence offset": {"bar": "missed, with a mean error in a change of 0.92 eV, against a bar of 0.35 and 1.76 for predicting no change", "least_change_taken_as_resolved": "0.95 eV"}, "conduction offset": {"bar": "missed, with a mean error in a change of 0.70 eV, against a bar of 0.35 and 1.42 for predicting no change", "least_change_taken_as_resolved": "0.95 eV"}}}, "known_limit": "Our DFT code often warns that a k-mesh, which is shifted off Γ, lacks the crystal's symmetry. For 107 bulk crystals with that warning, the HSE06 gaps were within 0.1 eV of VASP's. Its effect on the slabs is untested.", "warnings": ["Under this face, InGaSb₂'s ordered cell has planes with unlike shares of In and Ga, where a random alloy's are alike. So its bare levels and the values belong to this ordering and ending, and needn't be the alloy's.", "InGaSb₂ is a small ordered cell, which stands for a crystal whose mixed atoms are usually disordered. Its gap and band edges may differ from a random one's by a few tenths of an eV.", "Nothing tests how far the two crystals would react in time, or whether this interface could be grown. Other faces, endings or oxygen contents can give very different values."], "caution": "Some of these results are doubtful; see the notes after them.", "substrate": {"formula": "InGaSb2", "space_group": "P-4m2", "lattice_lengths_A": [4.445, 4.445, 6.388], "face": "(100)", "cells_in_the_ending": 1, "outer_planes_before_relaxing": "InSb, GaSb at 2.2 Å", "on_the_relaxed_bare_face": "each element's outermost atom lies at a depth of 0.0 Å for Sb, 0.7 Å for In and 2.4 Å for Ga", "hse06_gap_eV": 0.11, "r2scan_rvv10_gap_without_spin_orbit_coupling_eV": 0.06, "spin_orbit_coupling_included": true, "bare_ionisation_energy_eV": 4.44, "bare_electron_affinity_eV": 4.33}, "film": {"formula": "Sc2S3", "space_group": "Fddd", "lattice_lengths_A": [7.385, 10.382, 22.053], "face": "(001)", "cells_in_the_ending": 1, "outer_planes_before_relaxing": "ScS₂, Sc₂S₂ at 1.8 Å", "on_the_relaxed_bare_face": "each element's outermost atom lies at a depth of 0.0 Å for S and 0.3 Å for Sc", "note": "The lattice lengths are the unstrained crystal's, and the bare levels the strained film's.", "hse06_gap_eV": 1.93, "r2scan_rvv10_gap_without_spin_orbit_coupling_eV": 1.31, "spin_orbit_coupling_included": false, "bare_ionisation_energy_eV": 5.99, "bare_electron_affinity_eV": 4.06}, "fit": "3 cells of Sc₂S₃(001) on 4 of InGaSb₂(100), with [110] along [001], in 113.6 Å² and 200 atoms; the film is strained by +0.3% and −1.6% in the plane and +0.5% along its normal", "values": {"valence_offset_eV": -1.57, "conduction_offset_eV": 0.25, "work_of_separation_J_per_m2": 0.38, "shortest_distance_across_A": 2.68, "interface_dipole_eV": -0.02, "alignment": "straddling (type I), with the lower conduction edge in InGaSb₂ and the higher valence edge in InGaSb₂"}, "standard_errors": {}, "definitions": {"valence_offset_eV": "The film's valence edge less the substrate's.", "conduction_offset_eV": "The film's conduction edge less the substrate's.", "work_of_separation_J_per_m2": "The energy to part the interface into two relaxed slabs, with the film still strained.", "shortest_distance_across_A": "The shortest distance between an atom of the substrate and one of the film.", "interface_dipole_eV": "How far joining raises the film's levels against the substrate's, from where a common vacuum level puts them."}, "search": ["the learned potential PET-MAD, with D3's dispersion, relaxed 32 placings of 2 pairs of endings, and has a work of separation of 0.40 J/m² for this one", "InGaSb₂ ends, before relaxing and in one cell of its face, in InSb, GaSb at 2.2 Å", "Sc₂S₃ ends, before relaxing and in one cell of its face, in ScS₂, Sc₂S₂ at 1.8 Å", "InGaSb₂'s indices are on its ordered cell's axes, and its (100) is the (110) face of its parent zincblende"], "other_endings": ["in the same DFT with InGaSb₂ ending in GaSb, InSb at 2.2 Å, which ranks 0.08 J/m² behind: valence offset −1.27 eV, conduction offset +0.55 eV, dipole +0.13 eV and work of separation 0.30 J/m², with a bare ionisation energy of 4.59 eV for InGaSb₂ and S–Ga nearest across (its joined cell's furthest atom, of Ga, moved 0.81 Å)"], "bonding": "shortest distance across 2.68 Å (S–In, the film's atom first); contacts within 1.17 times their covalent radii and 0.7 Å of both atoms' shortest: S–In 1.8 per nm² at 2.68–2.77 Å, Sc–Sb 2.6 per nm² at 3.00–3.30 Å, Sc–In 0.9 per nm² at 3.60 Å", "structure": {"cell_A": [[0.0, 6.388, 0.0], [-17.779, 0.0, 0.0], [0.0, 0.0, 57.6]], "symbols": "Ga Sb In Sb Ga Sb In Sb Ga Sb In Sb Ga Sb In Sb Ga Sb In Sb Ga Sb In Sb Ga Sb In Sb Ga Sb In Sb Ga Sb In Sb Ga Sb In Sb Ga Sb In Sb Ga Sb In Sb Ga Sb In Sb Ga Sb In Sb Ga Sb In Sb Ga Sb In Sb Ga Sb In Sb Ga Sb In Sb Ga Sb In Sb Ga Sb In Sb Sc S S Sc S S Sc S S Sc Sc S S Sc S S Sc S S Sc Sc S S Sc S S Sc S S Sc Sc S S Sc S S Sc S S Sc Sc S S Sc S S Sc S S Sc Sc S S Sc S S Sc S S Sc Sc S S Sc S S Sc S S Sc Sc S S Sc S S Sc S S Sc Sc S S Sc S S Sc S S Sc Sc S S Sc S S Sc S S Sc Sc S S Sc S S Sc S S Sc Sc S S Sc S S Sc S S Sc", "substrate_atoms": 80, "positions_from_the_learned_potential_A": [[-11.11, 2.76, 8.14], [-13.34, 1.56, 7.28], [-13.33, 0.08, 9.71], [-11.11, 4.74, 9.87], [-11.11, 3.19, 12.04], [-13.33, 1.71, 12.04], [-13.33, 0.0, 14.26], [-11.11, 4.68, 14.26], [-11.11, 3.19, 16.49], [-13.33, 1.71, 16.49], [-13.33, 0.0, 18.71], [-11.11, 4.68, 18.71], [-11.11, 3.19, 20.93], [-13.33, 1.71, 20.93], [-13.38, 0.02, 23.19], [-11.1, 4.74, 23.09], [-11.13, 3.14, 25.18], [-13.36, 1.73, 25.44], [-13.24, 6.32, 27.61], [-11.31, 4.3, 27.49], [-6.67, 2.76, 8.14], [-8.89, 1.56, 7.28], [-8.89, 0.08, 9.71], [-6.67, 4.74, 9.87], [-6.67, 3.19, 12.04], [-8.89, 1.71, 12.04], [-8.89, 0.0, 14.26], [-6.67, 4.68, 14.26], [-6.67, 3.19, 16.49], [-8.89, 1.71, 16.49], [-8.89, 0.0, 18.71], [-6.67, 4.68, 18.71], [-6.67, 3.19, 20.93], [-8.89, 1.71, 20.93], [-8.86, 0.07, 23.23], [-6.71, 4.64, 23.16], [-6.67, 3.22, 25.45], [-8.91, 1.69, 25.56], [-9.01, 5.83, 27.41], [-6.45, 4.85, 27.52], [-2.23, 2.76, 8.14], [-4.45, 1.56, 7.28], [-4.44, 0.08, 9.71], [-2.22, 4.74, 9.87], [-2.22, 3.19, 12.04], [-4.44, 1.71, 12.04], [-4.44, 0.0, 14.26], [-2.22, 4.68, 14.26], [-2.22, 3.19, 16.49], [-4.44, 1.71, 16.49], [-4.44, 0.0, 18.71], [-2.22, 4.68, 18.71], [-2.22, 3.19, 20.93], [-4.44, 1.71, 20.93], [-4.51, 6.37, 23.15], [-2.19, 4.81, 23.01], [-2.28, 3.33, 25.15], [-4.42, 1.8, 25.29], [-4.11, 0.03, 27.4], [-2.31, 4.31, 27.55], [-15.56, 2.76, 8.14], [-0.0, 1.56, 7.28], [-17.78, 0.08, 9.71], [-15.56, 4.74, 9.87], [-15.56, 3.19, 12.04], [0.0, 1.71, 12.04], [0.0, 0.0, 14.26], [-15.56, 4.68, 14.26], [-15.56, 3.19, 16.49], [0.0, 1.71, 16.49], [0.0, 0.0, 18.71], [-15.56, 4.68, 18.71], [-15.56, 3.19, 20.93], [0.0, 1.71, 20.93], [-17.7, 0.08, 23.2], [-15.56, 4.65, 23.18], [-15.53, 3.33, 25.55], [-0.04, 1.87, 25.38], [-0.17, 5.97, 26.96], [-15.57, 4.78, 27.84], [-13.92, 1.49, 50.05], [-12.53, 3.47, 50.32], [-15.31, 5.89, 50.32], [-13.92, 4.69, 48.56], [-15.42, 2.54, 48.43], [-12.42, 0.44, 48.43], [-10.96, 2.55, 48.53], [-15.34, 5.77, 46.69], [-12.49, 3.6, 46.69], [-13.92, 1.49, 46.58], [-13.92, 4.68, 44.81], [-12.49, 0.42, 44.75], [-15.34, 2.56, 44.75], [-16.88, 3.62, 43.0], [-12.47, 3.65, 42.96], [-15.36, 5.71, 42.96], [-13.92, 1.49, 42.91], [-15.41, 2.62, 41.15], [-12.42, 0.36, 41.15], [-13.92, 4.68, 41.1], [-16.88, 3.62, 39.26], [-15.38, 5.69, 39.21], [-12.45, 3.68, 39.21], [-16.88, 0.42, 37.46], [-12.4, 0.39, 37.41], [-15.43, 2.59, 37.41], [-13.92, 4.68, 37.37], [-12.38, 3.62, 35.61], [-15.45, 5.74, 35.61], [-16.88, 3.62, 35.55], [-16.89, 0.39, 33.78], [-15.44, 2.5, 33.69], [-12.39, 0.49, 33.65], [-13.95, 1.52, 31.85], [-15.34, 5.7, 31.96], [-12.44, 3.68, 31.86], [-10.93, 5.83, 31.86], [-12.35, 0.69, 29.95], [-15.49, 2.33, 30.08], [-10.96, 2.8, 30.14], [-7.99, 3.62, 50.05], [-6.6, 5.6, 50.32], [-9.39, 1.63, 50.32], [-7.99, 0.43, 48.56], [-9.49, 4.67, 48.43], [-6.5, 2.57, 48.43], [-5.03, 4.68, 48.53], [-9.42, 1.51, 46.69], [-6.56, 5.73, 46.69], [-7.99, 3.62, 46.58], [-7.99, 0.42, 44.81], [-6.57, 2.55, 44.75], [-9.41, 4.69, 44.75], [-10.95, 5.74, 43.0], [-6.54, 5.78, 42.96], [-9.43, 1.45, 42.96], [-7.99, 3.62, 42.91], [-9.49, 4.75, 41.15], [-6.49, 2.49, 41.15], [-7.99, 0.42, 41.1], [-10.95, 5.75, 39.26], [-9.46, 1.43, 39.21], [-6.52, 5.81, 39.21], [-10.95, 2.55, 37.46], [-6.47, 2.52, 37.41], [-9.51, 4.72, 37.41], [-7.99, 0.42, 37.37], [-6.45, 5.75, 35.61], [-9.53, 1.48, 35.61], [-10.95, 5.75, 35.55], [-10.96, 2.59, 33.76], [-9.54, 4.71, 33.69], [-6.46, 2.57, 33.72], [-7.96, 3.61, 31.94], [-9.54, 1.61, 31.83], [-6.49, 5.69, 31.9], [-5.07, 1.48, 31.85], [-6.54, 2.54, 30.17], [-9.4, 4.77, 30.19], [-5.11, 4.58, 30.17], [-2.07, 5.75, 50.05], [-0.67, 1.34, 50.32], [-3.46, 3.76, 50.32], [-2.07, 2.56, 48.56], [-3.56, 0.41, 48.43], [-0.57, 4.69, 48.43], [-16.88, 0.42, 48.53], [-3.49, 3.64, 46.69], [-0.64, 1.47, 46.69], [-2.06, 5.75, 46.58], [-2.06, 2.55, 44.81], [-0.64, 4.68, 44.75], [-3.49, 0.43, 44.75], [-5.03, 1.49, 43.0], [-0.62, 1.52, 42.96], [-3.51, 3.58, 42.96], [-2.06, 5.75, 42.91], [-3.56, 0.49, 41.15], [-0.57, 4.62, 41.15], [-2.06, 2.55, 41.1], [-5.03, 1.49, 39.26], [-3.53, 3.56, 39.21], [-0.6, 1.55, 39.21], [-5.02, 4.68, 37.46], [-0.54, 4.65, 37.41], [-3.58, 0.46, 37.41], [-2.06, 2.55, 37.37], [-0.52, 1.49, 35.61], [-3.6, 3.61, 35.61], [-5.03, 1.49, 35.55], [-5.01, 4.67, 33.76], [-3.59, 0.39, 33.66], [-0.54, 4.67, 33.69], [-2.06, 5.71, 31.87], [-3.57, 3.62, 31.87], [-0.56, 1.38, 31.87], [-16.89, 3.53, 31.86], [-0.55, 4.71, 30.19], [-3.68, 0.34, 30.0], [-16.79, 0.26, 30.25]], "relaxed_positions_A": [[-11.11, 2.76, 8.14], [-13.34, 1.56, 7.28], [-13.33, 0.08, 9.71], [-11.11, 4.74, 9.87], [-11.11, 3.19, 12.04], [-13.33, 1.71, 12.04], [-13.33, 0.0, 14.26], [-11.11, 4.68, 14.26], [-11.11, 3.19, 16.49], [-13.33, 1.71, 16.49], [-13.33, 0.0, 18.71], [-11.11, 4.68, 18.71], [-11.11, 3.19, 20.93], [-13.33, 1.71, 20.93], [-13.39, 0.02, 23.19], [-11.11, 4.76, 23.08], [-11.15, 3.17, 25.18], [-13.36, 1.73, 25.45], [-13.25, 6.28, 27.58], [-11.25, 4.31, 27.51], [-6.67, 2.76, 8.14], [-8.89, 1.56, 7.28], [-8.89, 0.08, 9.71], [-6.67, 4.74, 9.87], [-6.67, 3.19, 12.04], [-8.89, 1.71, 12.04], [-8.89, 0.0, 14.26], [-6.67, 4.68, 14.26], [-6.67, 3.19, 16.49], [-8.89, 1.71, 16.49], [-8.89, 0.0, 18.71], [-6.67, 4.68, 18.71], [-6.67, 3.19, 20.93], [-8.89, 1.71, 20.93], [-8.86, 0.06, 23.22], [-6.71, 4.64, 23.16], [-6.65, 3.24, 25.44], [-8.91, 1.73, 25.52], [-9.0, 5.92, 27.35], [-6.48, 4.83, 27.55], [-2.23, 2.76, 8.14], [-4.45, 1.56, 7.28], [-4.44, 0.08, 9.71], [-2.22, 4.74, 9.87], [-2.22, 3.19, 12.04], [-4.44, 1.71, 12.04], [-4.44, 0.0, 14.26], [-2.22, 4.68, 14.26], [-2.22, 3.19, 16.49], [-4.44, 1.71, 16.49], [-4.44, 0.0, 18.71], [-2.22, 4.68, 18.71], [-2.22, 3.19, 20.93], [-4.44, 1.71, 20.93], [-4.52, 6.37, 23.15], [-2.2, 4.83, 23.0], [-2.28, 3.33, 25.12], [-4.42, 1.8, 25.28], [-4.13, -0.03, 27.33], [-2.29, 4.28, 27.53], [-15.56, 2.76, 8.14], [-0.0, 1.56, 7.28], [-17.78, 0.08, 9.71], [-15.56, 4.74, 9.87], [-15.56, 3.19, 12.04], [0.0, 1.71, 12.04], [0.0, 0.0, 14.26], [-15.56, 4.68, 14.26], [-15.56, 3.19, 16.49], [0.0, 1.71, 16.49], [0.0, 0.0, 18.71], [-15.56, 4.68, 18.71], [-15.56, 3.19, 20.93], [0.0, 1.71, 20.93], [-17.69, 0.06, 23.19], [-15.55, 4.64, 23.19], [-15.54, 3.33, 25.54], [-0.04, 1.87, 25.37], [-0.18, 5.99, 26.96], [-15.58, 4.78, 27.84], [-13.92, 1.46, 50.09], [-12.53, 3.44, 50.36], [-15.31, 5.86, 50.36], [-13.92, 4.66, 48.61], [-15.41, 2.51, 48.48], [-12.42, 0.41, 48.48], [-10.96, 2.53, 48.58], [-15.34, 5.74, 46.73], [-12.49, 3.57, 46.74], [-13.92, 1.46, 46.62], [-13.91, 4.65, 44.86], [-12.49, 0.39, 44.8], [-15.34, 2.53, 44.8], [-16.88, 3.59, 43.04], [-12.47, 3.62, 43.0], [-15.36, 5.68, 43.0], [-13.91, 1.46, 42.95], [-15.41, 2.59, 41.2], [-12.42, 0.33, 41.2], [-13.91, 4.65, 41.15], [-16.88, 3.59, 39.3], [-15.38, 5.66, 39.26], [-12.45, 3.65, 39.25], [-16.88, 0.4, 37.5], [-12.4, 0.36, 37.45], [-15.43, 2.56, 37.45], [-13.92, 4.65, 37.41], [-12.37, 3.59, 35.66], [-15.45, 5.71, 35.66], [-16.88, 3.59, 35.6], [-16.89, 0.36, 33.82], [-15.44, 2.48, 33.74], [-12.38, 0.46, 33.69], [-13.94, 1.49, 31.9], [-15.33, 5.68, 32.01], [-12.44, 3.65, 31.91], [-10.92, 5.8, 31.89], [-12.34, 0.65, 29.99], [-15.48, 2.31, 30.13], [-10.96, 2.76, 30.18], [-7.99, 3.59, 50.09], [-6.6, 5.57, 50.36], [-9.39, 1.6, 50.36], [-7.99, 0.4, 48.61], [-9.49, 4.64, 48.48], [-6.5, 2.54, 48.48], [-5.03, 4.65, 48.58], [-9.41, 1.48, 46.73], [-6.56, 5.7, 46.74], [-7.99, 3.59, 46.62], [-7.99, 0.39, 44.86], [-6.56, 2.52, 44.8], [-9.41, 4.66, 44.8], [-10.95, 5.72, 43.04], [-6.54, 5.75, 43.0], [-9.43, 1.42, 43.0], [-7.99, 3.59, 42.95], [-9.49, 4.72, 41.2], [-6.49, 2.46, 41.2], [-7.99, 0.39, 41.15], [-10.95, 5.72, 39.3], [-9.46, 1.4, 39.26], [-6.52, 5.78, 39.25], [-10.95, 2.53, 37.5], [-6.47, 2.49, 37.45], [-9.51, 4.69, 37.45], [-7.99, 0.39, 37.41], [-6.45, 5.72, 35.66], [-9.53, 1.45, 35.66], [-10.95, 5.72, 35.6], [-10.95, 2.56, 33.8], [-9.54, 4.67, 33.74], [-6.45, 2.53, 33.77], [-7.96, 3.58, 31.98], [-9.53, 1.57, 31.87], [-6.49, 5.66, 31.95], [-5.05, 1.45, 31.88], [-6.53, 2.5, 30.21], [-9.4, 4.72, 30.24], [-5.13, 4.56, 30.2], [-2.07, 5.72, 50.09], [-0.67, 1.32, 50.36], [-3.46, 3.73, 50.36], [-2.06, 2.53, 48.61], [-3.56, 0.38, 48.48], [-0.57, 4.67, 48.48], [-16.88, 0.4, 48.58], [-3.49, 3.61, 46.73], [-0.64, 1.44, 46.74], [-2.06, 5.72, 46.62], [-2.06, 2.52, 44.86], [-0.64, 4.65, 44.8], [-3.49, 0.4, 44.8], [-5.03, 1.46, 43.04], [-0.62, 1.49, 43.0], [-3.51, 3.55, 43.0], [-2.06, 5.72, 42.95], [-3.56, 0.46, 41.2], [-0.57, 4.59, 41.2], [-2.06, 2.52, 41.15], [-5.02, 1.46, 39.3], [-3.53, 3.53, 39.26], [-0.59, 1.52, 39.25], [-5.02, 4.65, 37.5], [-0.54, 4.62, 37.45], [-3.58, 0.43, 37.45], [-2.06, 2.52, 37.41], [-0.52, 1.46, 35.66], [-3.6, 3.58, 35.66], [-5.02, 1.46, 35.6], [-5.01, 4.64, 33.8], [-3.59, 0.36, 33.71], [-0.53, 4.64, 33.74], [-2.07, 5.69, 31.91], [-3.57, 3.59, 31.9], [-0.55, 1.36, 31.91], [-16.89, 3.5, 31.9], [-0.53, 4.7, 30.23], [-3.67, 0.28, 30.04], [-16.77, 0.23, 30.31]], "largest_force_eV_per_A": 0.036}, "notes_on_the_results": {"warnings": ["r²SCAN inverts InGaSb₂'s bands, at least with spin–orbit coupling, so its shifts are those of its p and s levels at Γ, which were told apart once beforehand. Its edges are less sure for that."]}, "run_times": ["structure search with the learned potential PET-MAD and D3 (200 atoms): 252 s on 16 vCPUs (AMD EPYC).", "r²SCAN+rVV10 potentials and edges of a bulk crystal in our DFT code, 2 runs (4 to 20 atoms): 4 to 6 s each on 16 vCPUs (AMD EPYC).", "HSE06 band edges of a bulk crystal in our DFT code (4 atoms): 6 s on 16 vCPUs (AMD EPYC).", "HSE06 band edges of a bulk crystal in our DFT code (20 atoms): 10 s on 60 vCPUs (AMD EPYC).", "r²SCAN+rVV10 relaxation of a slab in our DFT code, 2 runs (200 atoms): 532 to 1,187 s each on 60 vCPUs (Intel Xeon).", "r²SCAN+rVV10 single point of a slab in our DFT code, 2 runs (200 atoms): 319 to 329 s each on 60 vCPUs (AMD EPYC, Intel Xeon).", "r²SCAN+rVV10 relaxation of a slab in our DFT code, 3 runs (80 to 120 atoms): 129 to 202 s each on 16 vCPUs (AMD EPYC, Intel Xeon).", "r²SCAN+rVV10 single point of a slab in our DFT code, 3 runs (80 to 120 atoms): 83 to 102 s each on 16 vCPUs (AMD EPYC, Intel Xeon)."]}